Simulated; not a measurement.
{"formula": "La5Sn3O", "space_group": "I4/mcm", "property": "plasma frequency and Fermi velocity", "method": {"name": "r²SCAN", "program": "The DFT code and BoltzTraP2 26.3.1", "known_error": "In our tests on 28 metals, its plasma frequencies missed the measured ones by 13% in the median and were mostly too high, most of all in the magnets Fe and FeSn, at 1.7 and 2.6 times the measured."}, "notes": ["BoltzTraP2 interpolated the bands from 105 irreducible k-points. The sums over the Fermi surface are at 300 K, without spin–orbit coupling. The plasma frequency is Drude's, unscreened. All electrons are taken to have one mean free path λ, which isn't calculated. Correlations that make electrons heavier are left out.", "These are the figures of the magnetic order that is given, and can change much with that order."], "caution": "The crystal's structure or ground state is in some doubt; see the notes after the results.", "values": {"plasma_frequency_eV": 1.4, "rms_fermi_velocity_1e5_m_per_s": 2.3, "resistivity_times_mean_free_path_1e-16_ohm_m2": 64.4, "lowest_plasma_frequency_eV": 1.0, "highest_plasma_frequency_eV": 1.56, "resistivity_times_mean_free_path_along_best_axis_1e-16_ohm_m2": 54.3, "resistivity_times_mean_free_path_along_worst_axis_1e-16_ohm_m2": 102, "spin_polarisation_of_current_percent": 45}, "structure": {"cell": {"a": 8.719, "c": 14.607}, "sites": [["La", "4c", 0, 0, 0], ["La", "16l", 0.1521, 0.6521, 0.1498], ["Sn", "4a", 0, 0, 0.25], ["Sn", "8h", 0.3571, 0.8571, 0], ["O", "4b", 0, 0.5, 0.25]], "relaxed_in": "r²SCAN", "starting_structure": "a guess, made by putting other elements into another crystal's structure, and relaxing or resizing it with learned potentials"}, "ground_state": {"method": "r²SCAN", "program": "dft", "energy_above_hull_meV_per_atom": 0, "magnetic_order": "ferromagnetic"}, "notes_on_the_results": {"notes": ["The plasma frequency is 1.56 eV in the ab plane and 1.00 along c, with a root mean square of 1.40.", "The resistivity times λ is 54.3 × 10⁻¹⁶ Ω m² in the ab plane and 102 along c, with a harmonic mean of 64.4.", "The mean plasma frequency is 1.19 eV for the majority spin and 0.73 eV for the minority spin, which add in squares. In these sums the two spins have 0.35 and 0.09 states per eV and atom, with root-mean-square velocities of 2.19 and 2.69 × 10⁵ m/s. With one relaxation time, the current's spin polarisation is 45%, in favour of the majority spin.", "The remaining notes are on the crystal's structure and ground state.", "DFT often gives a metal weak moments that the real one lacks, so this one's may not be real."]}, "run_times": {"this_property": ["r²SCAN single point with band energies, 5 runs (18 atoms, 200 k-points, spin-polarised): from 54 s (bands at 21 k-points) to 4.0 min (bands at 320 k-points) on 16 vCPUs (AMD EPYC), summing to 11 min.", "BoltzTraP2, band interpolation and Boltzmann transport, 3 runs (18 atoms, 18 bands): from 4 s (21 irreducible k-points) to 5 s (105 irreducible k-points) on 4 vCPUs (AMD EPYC), summing to 13 s.", "Together these used 2.9 vCPU-hours."]}}